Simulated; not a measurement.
{"material": "R3m MoS₂(0001) on Imm2 SrSi₆N₈(010)", "family": "junctions of semiconductors and insulators", "design": {"substrate": "SrSi6N8", "film": "MoS2 R3m", "fit": 1}, "method": "One abrupt interface between two stoichiometric slabs in vacuum, at 0 K, with the film strained to the substrate. Indices are on the axes of each space group's standard setting. Each crystal was relaxed beforehand in r²SCAN+rVV10 in VASP. The learned potential PET-MAD ranked its faces and endings, and with D3 chose the arrangement, and but for magnetic metals and some other magnets set the film's thinning and inner displacements and each slab's far face, which DFT holds as they are. r²SCAN+rVV10 in our DFT code (PAW, 480 eV, dipole correction) relaxed up to 6 Å on each side of the interface, and the same atoms of each slab alone, for up to three pairs of endings. The values are those of the pair with the highest work of separation less the cost of its two cuts, which is the potential's less what the bare slabs gain in DFT. Band edges are those of the unstrained bulk crystals in HSE06, plus any spin–orbit shift from r²SCAN in VASP, lined up by the atoms' potentials in each slab's middle, and followed to the interface along any field there.", "check_against_measurements": {"summary": "The valence offsets were compared with published measurements on 103 pairs, whatever face was measured, and the conduction offsets on 40, many of them derived from measured gaps. They were 0.91 and 0.93 eV off (root mean square). Half of the valence offsets were within 0.38 eV, but 19 missed by over 1 eV, and the worst by 3.9 eV. Sorted afterwards, those with a face that is said to be made neutral by a partly filled plane, or with a warning of a field, did no better than predicting no change, and those with a gap of over 6 eV were about 1.2 eV off. The work and the dipole are unchecked. About a fifth of the library was added after this comparison: most of its magnets, ordered alloys and semimetals, every crystal of over 24 atoms, and those with Pr, Nd or a noble gas.", "properties": {"valence offset": {"bar": "missed, with a mean error in a change of 0.92 eV, against a bar of 0.35 and 1.76 for predicting no change", "least_change_taken_as_resolved": "0.95 eV"}, "conduction offset": {"bar": "missed, with a mean error in a change of 0.70 eV, against a bar of 0.35 and 1.42 for predicting no change", "least_change_taken_as_resolved": "0.95 eV"}}}, "known_limit": "Our DFT code often warns that a k-mesh, which is shifted off Γ, lacks the crystal's symmetry. For 107 bulk crystals with that warning, the HSE06 gaps were within 0.1 eV of VASP's. Its effect on the slabs is untested.", "warnings": ["Nothing tests how far the two crystals would react in time, or whether this interface could be grown. Other faces, endings or oxygen contents can give very different values."], "substrate": {"formula": "SrSi6N8", "space_group": "Imm2", "lattice_lengths_A": [7.863, 9.268, 4.807], "face": "(010)", "cells_in_the_ending": 1, "outer_planes_before_relaxing": "N₃, Si₂ at 0.3 Å, Si at 0.7 Å, SrN₂ at 1.8 Å", "on_the_relaxed_bare_face": "each element's outermost atom lies at a depth of 0.0 Å for N, 0.5 Å for Si and 1.6 Å for Sr", "hse06_gap_eV": 4.44, "r2scan_rvv10_gap_without_spin_orbit_coupling_eV": 3.67, "spin_orbit_coupling_included": true, "bare_ionisation_energy_eV": 6.8, "bare_electron_affinity_eV": 2.36}, "film": {"formula": "MoS2", "space_group": "R3m", "lattice_lengths_A": [3.178, 3.178, 18.608], "face": "(0001)", "cells_in_the_ending": 1, "outer_planes_before_relaxing": "S, Mo at 1.6 Å", "on_the_relaxed_bare_face": "each element's outermost atom lies at a depth of 0.0 Å for S and 1.6 Å for Mo", "note": "The lattice lengths are the unstrained crystal's, and the bare levels the strained film's.", "hse06_gap_eV": 1.41, "r2scan_rvv10_gap_without_spin_orbit_coupling_eV": 1.02, "spin_orbit_coupling_included": true, "bare_ionisation_energy_eV": 5.63, "bare_electron_affinity_eV": 4.22}, "fit": "9 cells of MoS₂(0001) on 2 of SrSi₆N₈(010), with [11-20] along [101], in 75.6 Å² and 228 atoms; the film is strained by +0.9% and −4.8% in the plane and +1.6% along its normal", "values": {"valence_offset_eV": 1.23, "conduction_offset_eV": -1.8, "work_of_separation_J_per_m2": 0.3, "shortest_distance_across_A": 3.1, "interface_dipole_eV": 0.07, "alignment": "straddling (type I), with the lower conduction edge in MoS₂ and the higher valence edge in MoS₂"}, "standard_errors": {}, "definitions": {"valence_offset_eV": "The film's valence edge less the substrate's.", "conduction_offset_eV": "The film's conduction edge less the substrate's.", "work_of_separation_J_per_m2": "The energy to part the interface into two relaxed slabs, with the film still strained.", "shortest_distance_across_A": "The shortest distance between an atom of the substrate and one of the film.", "interface_dipole_eV": "How far joining raises the film's levels against the substrate's, from where a common vacuum level puts them."}, "search": ["the learned potential PET-MAD, with D3's dispersion, relaxed 32 placings, and has a work of separation of 0.32 J/m² for this one", "SrSi₆N₈ ends, before relaxing and in one cell of its face, in N₃, Si₂ at 0.3 Å, Si at 0.7 Å, SrN₂ at 1.8 Å", "MoS₂ ends, before relaxing and in one cell of its face, in S, Mo at 1.6 Å"], "other_endings": [], "bonding": "shortest distance across 3.10 Å (S–N, the film's atom first); contacts within 1.17 times their covalent radii and 0.7 Å of both atoms' shortest: none", "structure": {"cell_A": [[4.807, 7.863, 0.0], [-4.807, 7.863, 0.0], [0.0, 0.0, 56.0]], "symbols": "N N N Si Si Si Sr N N Si Si Si N N N N N N Si Si Si Sr N N Si Si Si N N N N N N Si Si Si Sr N N Si Si Si N N N N N N Si Si Si Sr N N Si Si Si N N N N N N Si Si Si Sr N N Si Si Si N N N N N N Si Si Si Sr N N Si Si Si N N N N N N Si Si Si Sr N N Si Si Si N N N N N N Si Si Si Sr N N Si Si Si N N N S Mo S S Mo S S Mo S S Mo S S Mo S S Mo S S Mo S S Mo S S Mo S S Mo S S Mo S S Mo S S Mo S S Mo S S Mo S S Mo S S Mo S S Mo S S Mo S S Mo S S Mo S S Mo S S Mo S S Mo S S Mo S S Mo S S Mo S S Mo S S Mo S S Mo S S Mo S S Mo S S Mo S S Mo S S Mo S S Mo S", "substrate_atoms": 120, "positions_from_the_learned_potential_A": [[-1.86, 9.38, 6.99], [2.94, 6.35, 6.99], [-4.24, 7.87, 7.07], [-0.32, 9.28, 7.49], [-0.32, 14.31, 7.49], [-2.54, 7.86, 7.46], [-2.38, 11.8, 8.63], [0.28, 5.53, 8.72], [0.28, 2.34, 8.72], [-2.5, 7.86, 9.87], [-0.06, 14.12, 10.23], [-0.06, 9.47, 10.23], [-4.17, 7.86, 10.4], [3.05, 6.43, 10.55], [-1.76, 9.29, 10.55], [0.65, 5.36, 11.53], [0.65, 2.5, 11.53], [-1.75, 11.79, 11.65], [2.36, 5.53, 11.87], [-2.45, 10.2, 11.87], [-0.09, 11.79, 12.17], [-0.0, 7.86, 13.35], [-2.14, 9.5, 13.35], [2.67, 6.23, 13.35], [-0.09, 11.79, 14.53], [-2.46, 10.19, 14.84], [2.35, 5.53, 14.84], [-1.75, 11.79, 15.05], [0.65, 2.5, 15.18], [0.65, 5.36, 15.18], [-1.76, 9.29, 16.16], [3.05, 6.43, 16.16], [-4.16, 7.86, 16.28], [-0.05, 9.46, 16.5], [-0.05, 14.13, 16.5], [-2.49, 7.86, 16.81], [2.4, 3.93, 17.98], [0.27, 5.57, 17.98], [0.27, 2.29, 17.98], [-2.49, 7.86, 19.16], [-0.05, 14.13, 19.47], [-0.05, 9.46, 19.47], [-4.15, 7.86, 19.69], [3.05, 6.43, 19.8], [-1.75, 9.3, 19.8], [0.64, 5.36, 20.79], [0.64, 2.5, 20.78], [-1.76, 11.79, 20.92], [2.34, 5.54, 21.1], [-2.46, 10.18, 21.09], [-0.09, 11.79, 21.45], [0.02, 7.87, 22.74], [-2.13, 9.44, 22.6], [2.67, 6.28, 22.6], [-0.14, 11.79, 23.84], [-2.72, 10.38, 23.82], [2.08, 5.34, 23.83], [-1.84, 11.79, 24.2], [0.53, 2.42, 24.32], [0.53, 5.43, 24.33], [2.94, 9.38, 6.99], [-1.87, 6.35, 6.99], [0.57, 7.87, 7.07], [-0.32, 1.42, 7.49], [-0.32, 6.45, 7.49], [2.27, 7.86, 7.46], [-2.38, 3.94, 8.63], [0.28, 13.4, 8.72], [0.28, 10.2, 8.72], [2.31, 7.86, 9.87], [-0.06, 6.26, 10.23], [-0.06, 1.61, 10.23], [0.64, 7.86, 10.4], [-1.76, 6.43, 10.55], [3.05, 9.29, 10.55], [0.65, 13.22, 11.53], [0.65, 10.37, 11.53], [-1.75, 3.93, 11.65], [-2.45, 5.53, 11.87], [2.36, 10.2, 11.87], [-0.09, 3.93, 12.17], [4.81, 7.86, 13.35], [2.67, 9.5, 13.35], [-2.14, 6.23, 13.35], [-0.09, 3.93, 14.53], [2.35, 10.19, 14.84], [-2.46, 5.53, 14.84], [-1.75, 3.93, 15.05], [0.65, 10.36, 15.18], [0.65, 13.23, 15.18], [3.05, 9.29, 16.16], [-1.76, 6.43, 16.16], [0.65, 7.86, 16.28], [-0.05, 1.6, 16.5], [-0.05, 6.26, 16.5], [2.31, 7.86, 16.81], [2.4, 11.79, 17.98], [0.27, 13.43, 17.98], [0.27, 10.16, 17.98], [2.31, 7.86, 19.16], [-0.05, 6.27, 19.47], [-0.05, 1.59, 19.47], [0.65, 7.86, 19.69], [-1.75, 6.44, 19.82], [3.05, 9.29, 19.81], [0.64, 13.23, 20.79], [0.64, 10.36, 20.79], [-1.77, 3.93, 20.92], [-2.46, 5.54, 21.11], [2.35, 10.18, 21.11], [-0.1, 3.93, 21.46], [-4.79, 7.86, 22.74], [2.69, 9.47, 22.62], [-2.12, 6.26, 22.63], [-0.15, 3.93, 23.86], [2.09, 10.37, 23.87], [-2.71, 5.35, 23.87], [-1.84, 3.93, 24.3], [0.52, 10.28, 24.32], [0.53, 13.3, 24.33], [1.3, 6.65, 49.01], [2.9, 7.51, 47.44], [1.3, 6.65, 45.87], [-0.3, 7.44, 42.83], [1.3, 8.3, 41.26], [-0.3, 7.45, 39.68], [1.3, 8.32, 36.53], [1.3, 6.55, 34.95], [1.3, 8.32, 33.38], [1.3, 6.5, 30.35], [2.91, 7.36, 28.78], [1.32, 6.5, 27.21], [2.9, 9.27, 49.01], [-0.3, 2.26, 47.44], [2.9, 9.27, 45.87], [1.3, 10.07, 42.83], [2.9, 10.92, 41.26], [1.3, 10.07, 39.68], [2.9, 10.94, 36.53], [2.9, 9.17, 34.95], [2.9, 10.94, 33.38], [2.9, 9.13, 30.34], [-0.3, 2.11, 28.76], [2.9, 9.12, 27.18], [-0.3, 4.03, 49.01], [1.3, 4.88, 47.44], [-0.3, 4.03, 45.87], [-1.9, 4.82, 42.83], [-0.3, 5.68, 41.26], [-1.9, 4.82, 39.68], [-0.3, 5.7, 36.53], [-0.3, 3.93, 34.95], [-0.3, 5.7, 33.38], [-0.3, 3.87, 30.34], [1.3, 4.74, 28.78], [-0.29, 3.88, 27.21], [-1.9, 11.89, 49.01], [-0.3, 12.75, 47.44], [-1.91, 11.89, 45.87], [1.3, 4.82, 42.83], [2.9, 5.68, 41.26], [1.3, 4.82, 39.68], [2.9, 5.7, 36.53], [-1.9, 11.8, 34.95], [2.9, 5.7, 33.38], [-1.9, 11.74, 30.36], [-0.3, 12.6, 28.78], [-1.9, 11.73, 27.23], [-0.3, 14.51, 49.01], [-3.51, 7.51, 47.44], [-0.3, 14.52, 45.87], [2.9, 7.44, 42.83], [4.51, 8.3, 41.26], [2.9, 7.45, 39.68], [4.51, 8.32, 36.53], [-0.3, 14.42, 34.95], [4.51, 8.32, 33.38], [-0.3, 14.37, 30.35], [-3.5, 7.35, 28.77], [-0.31, 14.36, 27.21], [-3.51, 9.27, 49.01], [-1.91, 10.13, 47.44], [-3.51, 9.27, 45.87], [-0.3, 2.2, 42.83], [1.3, 3.06, 41.26], [-0.3, 2.2, 39.68], [1.3, 3.08, 36.53], [-3.5, 9.17, 34.95], [1.3, 3.08, 33.38], [-3.51, 9.11, 30.35], [-1.9, 9.96, 28.79], [-3.49, 9.11, 27.21], [-0.3, 9.27, 49.01], [1.3, 10.13, 47.44], [-0.3, 9.27, 45.87], [-1.9, 10.07, 42.83], [-0.3, 10.92, 41.26], [-1.9, 10.07, 39.68], [-0.3, 10.94, 36.53], [-0.3, 9.17, 34.95], [-0.3, 10.94, 33.38], [-0.3, 9.11, 30.35], [1.3, 9.97, 28.77], [-0.31, 9.11, 27.21], [1.3, 11.89, 49.01], [-1.91, 4.88, 47.44], [1.3, 11.89, 45.87], [-0.3, 12.69, 42.83], [1.3, 13.54, 41.26], [-0.3, 12.69, 39.68], [1.3, 13.56, 36.53], [1.3, 11.8, 34.95], [1.3, 13.56, 33.38], [1.31, 11.74, 30.35], [-1.9, 4.73, 28.76], [1.29, 11.74, 27.21], [-1.9, 6.65, 49.01], [-0.3, 7.51, 47.44], [-1.91, 6.65, 45.87], [-3.5, 7.44, 42.83], [-1.9, 8.3, 41.26], [-3.51, 7.45, 39.68], [-1.9, 8.32, 36.53], [-1.9, 6.55, 34.95], [-1.9, 8.32, 33.38], [-1.9, 6.49, 30.34], [-0.3, 7.35, 28.77], [-1.9, 6.49, 27.18]], "relaxed_positions_A": [[-1.86, 9.38, 6.99], [2.94, 6.35, 6.99], [-4.24, 7.87, 7.07], [-0.32, 9.28, 7.49], [-0.32, 14.31, 7.49], [-2.54, 7.86, 7.46], [-2.38, 11.8, 8.63], [0.28, 5.53, 8.72], [0.28, 2.34, 8.72], [-2.5, 7.86, 9.87], [-0.06, 14.12, 10.23], [-0.06, 9.47, 10.23], [-4.17, 7.86, 10.4], [3.05, 6.43, 10.55], [-1.76, 9.29, 10.55], [0.65, 5.36, 11.53], [0.65, 2.5, 11.53], [-1.75, 11.79, 11.65], [2.36, 5.53, 11.87], [-2.45, 10.2, 11.87], [-0.09, 11.79, 12.17], [-0.0, 7.86, 13.35], [-2.14, 9.5, 13.35], [2.67, 6.23, 13.35], [-0.09, 11.79, 14.53], [-2.46, 10.19, 14.84], [2.35, 5.53, 14.84], [-1.75, 11.79, 15.05], [0.65, 2.5, 15.18], [0.65, 5.36, 15.18], [-1.76, 9.29, 16.16], [3.05, 6.43, 16.16], [-4.16, 7.86, 16.28], [-0.05, 9.46, 16.5], [-0.05, 14.13, 16.5], [-2.49, 7.86, 16.81], [2.4, 3.93, 17.98], [0.27, 5.57, 17.98], [0.27, 2.29, 17.98], [-2.49, 7.86, 19.16], [-0.05, 14.13, 19.47], [-0.05, 9.46, 19.47], [-4.15, 7.86, 19.69], [3.05, 6.43, 19.8], [-1.75, 9.3, 19.8], [0.65, 5.36, 20.79], [0.65, 2.5, 20.79], [-1.77, 11.79, 20.92], [2.35, 5.54, 21.11], [-2.46, 10.18, 21.11], [-0.1, 11.8, 21.46], [0.03, 7.86, 22.76], [-2.13, 9.44, 22.61], [2.68, 6.29, 22.61], [-0.13, 11.8, 23.83], [-2.72, 10.37, 23.84], [2.08, 5.36, 23.84], [-1.84, 11.79, 24.19], [0.53, 2.42, 24.32], [0.53, 5.44, 24.32], [2.94, 9.38, 6.99], [-1.87, 6.35, 6.99], [0.57, 7.87, 7.07], [-0.32, 1.42, 7.49], [-0.32, 6.45, 7.49], [2.27, 7.86, 7.46], [-2.38, 3.94, 8.63], [0.28, 13.4, 8.72], [0.28, 10.2, 8.72], [2.31, 7.86, 9.87], [-0.06, 6.26, 10.23], [-0.06, 1.61, 10.23], [0.64, 7.86, 10.4], [-1.76, 6.43, 10.55], [3.05, 9.29, 10.55], [0.65, 13.22, 11.53], [0.65, 10.37, 11.53], [-1.75, 3.93, 11.65], [-2.45, 5.53, 11.87], [2.36, 10.2, 11.87], [-0.09, 3.93, 12.17], [4.81, 7.86, 13.35], [2.67, 9.5, 13.35], [-2.14, 6.23, 13.35], [-0.09, 3.93, 14.53], [2.35, 10.19, 14.84], [-2.46, 5.53, 14.84], [-1.75, 3.93, 15.05], [0.65, 10.36, 15.18], [0.65, 13.23, 15.18], [3.05, 9.29, 16.16], [-1.76, 6.43, 16.16], [0.65, 7.86, 16.28], [-0.05, 1.6, 16.5], [-0.05, 6.26, 16.5], [2.31, 7.86, 16.81], [2.4, 11.79, 17.98], [0.27, 13.43, 17.98], [0.27, 10.16, 17.98], [2.31, 7.86, 19.16], [-0.05, 6.26, 19.47], [-0.05, 1.6, 19.47], [0.65, 7.86, 19.69], [-1.75, 6.43, 19.81], [3.05, 9.29, 19.81], [0.65, 13.23, 20.79], [0.65, 10.36, 20.79], [-1.77, 3.93, 20.93], [-2.46, 5.55, 21.12], [2.35, 10.18, 21.12], [-0.11, 3.93, 21.47], [-4.78, 7.86, 22.76], [2.68, 9.46, 22.63], [-2.13, 6.27, 22.63], [-0.14, 3.93, 23.84], [2.09, 10.37, 23.87], [-2.71, 5.36, 23.88], [-1.84, 3.93, 24.26], [0.52, 10.28, 24.32], [0.53, 13.3, 24.33], [1.3, 6.67, 49.15], [2.9, 7.53, 47.58], [1.3, 6.68, 46.01], [-0.3, 7.47, 42.97], [1.3, 8.32, 41.4], [-0.3, 7.47, 39.83], [1.3, 8.34, 36.67], [1.3, 6.58, 35.1], [1.3, 8.34, 33.52], [1.3, 6.5, 30.42], [2.9, 7.36, 28.84], [1.31, 6.5, 27.27], [2.9, 9.29, 49.15], [-0.3, 2.29, 47.58], [2.9, 9.3, 46.01], [1.3, 10.09, 42.97], [2.9, 10.95, 41.4], [1.3, 10.09, 39.83], [2.9, 10.96, 36.67], [2.9, 9.2, 35.1], [2.9, 10.96, 33.52], [2.9, 9.13, 30.4], [-0.3, 2.11, 28.82], [2.9, 9.12, 27.24], [-0.3, 4.05, 49.15], [1.3, 4.91, 47.58], [-0.3, 4.05, 46.01], [-1.9, 4.85, 42.97], [-0.3, 5.7, 41.4], [-1.9, 4.85, 39.83], [-0.3, 5.72, 36.67], [-0.3, 3.96, 35.1], [-0.3, 5.72, 33.52], [-0.3, 3.87, 30.41], [1.3, 4.73, 28.85], [-0.29, 3.88, 27.27], [-1.9, 11.92, 49.15], [-0.3, 12.77, 47.58], [-1.91, 11.92, 46.01], [1.3, 4.85, 42.97], [2.9, 5.7, 41.4], [1.3, 4.85, 39.83], [2.9, 5.72, 36.67], [-1.9, 11.82, 35.1], [2.9, 5.72, 33.52], [-1.91, 11.74, 30.42], [-0.3, 12.6, 28.85], [-1.91, 11.74, 27.29], [-0.3, 14.54, 49.15], [-3.51, 7.53, 47.58], [-0.3, 14.54, 46.01], [2.9, 7.47, 42.97], [4.51, 8.32, 41.4], [2.9, 7.47, 39.83], [4.51, 8.34, 36.67], [-0.3, 14.44, 35.1], [4.5, 8.34, 33.52], [-0.3, 14.36, 30.42], [-3.51, 7.35, 28.84], [-0.31, 14.36, 27.27], [-3.51, 9.29, 49.15], [-1.91, 10.15, 47.58], [-3.51, 9.3, 46.01], [-0.3, 2.23, 42.97], [1.3, 3.08, 41.4], [-0.3, 2.23, 39.83], [1.3, 3.1, 36.67], [-3.51, 9.2, 35.1], [1.3, 3.1, 33.52], [-3.51, 9.11, 30.41], [-1.91, 9.97, 28.84], [-3.5, 9.1, 27.26], [-0.3, 9.29, 49.15], [1.3, 10.15, 47.58], [-0.3, 9.3, 46.01], [-1.9, 10.09, 42.97], [-0.3, 10.95, 41.4], [-1.9, 10.09, 39.83], [-0.3, 10.96, 36.67], [-0.3, 9.2, 35.1], [-0.3, 10.96, 33.52], [-0.3, 9.11, 30.41], [1.3, 9.97, 28.83], [-0.31, 9.11, 27.26], [1.3, 11.92, 49.15], [-1.91, 4.91, 47.58], [1.3, 11.92, 46.01], [-0.3, 12.71, 42.97], [1.3, 13.57, 41.4], [-0.3, 12.71, 39.83], [1.3, 13.58, 36.67], [1.3, 11.82, 35.1], [1.3, 13.58, 33.52], [1.3, 11.73, 30.41], [-1.9, 4.73, 28.83], [1.29, 11.74, 27.27], [-1.9, 6.67, 49.15], [-0.3, 7.53, 47.58], [-1.91, 6.68, 46.01], [-3.5, 7.47, 42.97], [-1.9, 8.32, 41.4], [-3.51, 7.47, 39.83], [-1.9, 8.34, 36.67], [-1.9, 6.58, 35.1], [-1.9, 8.34, 33.52], [-1.9, 6.49, 30.4], [-0.3, 7.35, 28.83], [-1.91, 6.49, 27.25]], "largest_force_eV_per_A": 0.054}, "run_times": ["structure search with the learned potential PET-MAD and D3 (228 atoms): 832 s on 16 vCPUs (AMD EPYC).", "r²SCAN+rVV10 potentials and edges of a bulk crystal in our DFT code, 2 runs (3 to 15 atoms): 9 to 15 s each on 16 vCPUs (AMD EPYC, Intel Xeon).", "HSE06 band edges of a bulk crystal in our DFT code, 2 runs (3 to 15 atoms): 12 to 17 s each on 16 vCPUs (AMD EPYC).", "r²SCAN+rVV10 relaxation of a slab in our DFT code, 3 runs (108 to 228 atoms): 31 to 578 s each on 16 vCPUs (AMD EPYC, Intel Xeon).", "r²SCAN+rVV10 single point of a slab in our DFT code (228 atoms): 308 s on 60 vCPUs (AMD EPYC).", "r²SCAN+rVV10 single point of a slab in our DFT code, 2 runs (108 to 120 atoms): 134 to 236 s each on 16 vCPUs (Intel Xeon)."]}